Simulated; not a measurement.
{"title": "Ordered monolayers of R–SH (R = undecyl) on bare Pt(111)", "method": "Plane-wave PAW DFT in VASP 6.6.1, at 0 K with no vibrations. rev-vdW-DF2 relaxed the structures, and r²SCAN+rVV10, optB88-vdW and BEEF-vdW are single points on those. The three vdW-DFs use VASP's recommended PAW datasets at 500 eV, and r²SCAN+rVV10 harder ones at 600 eV. The single points have real-space projectors, a dipole correction and on a metal a finer mesh of k-points than the relaxations. Smearing is Gaussian, of 0.15 eV on a metal and otherwise 0.03, and energies are extrapolated to none. At each density, rigid molecules with extended chains were packed from random starts, the learned potential PET-MAD-S with D3 relaxed and varied the best of those, and DFT relaxed the lowest few. The free molecule is the lowest of up to four conformers, with its chain extended.", "known_errors": "This kind of calculation missed our marks against measured monolayers, each of which was compared at its measured density, or else at the one with the lowest energy per molecule. For 33 layers the change of work function was off by 0.5 to 0.6 eV (69 to 87%, by the functional), mostly too negative, which is about as poor as guessing one value. Only 8 of those were measured from a clean face, and there rev-vdW-DF2 was off by 0.4 eV (56%). The tilts of 22 were off by 23° (109%), mostly too large. The thicknesses of 13 were off by 18%, and the densities of 18 by 19%, both mostly too small. The energies are unchecked. A second, harder search of 55 random layers found a packing over 0.1 eV lower for 3 of them, by up to 0.3 eV (16%). It moved their changes of work function, which depend strongly on the packing, by about 0.14 eV (12%) on average, and by up to 1.6 eV. Finer k-points moved 16 layers' energies by at most 0.02 eV (0.3% on average). The layer is a perfect crystal with at most three molecules in its cell, on a flat face. So small a cell can space the heads unevenly, which overstates a layer's crowding. A real layer has disordered chains, domains and pinholes, and may rebuild the face, as thiolates do on Cu, Ag and Au by binding adatoms. The search started from the stated form of the head, with acidic protons free to move, so another form may be lower. No barrier to forming the layer, or to its falling apart, was calculated. The energies leave out the entropy that a gas loses on binding, and any solvent, so they don't by themselves say which density forms. ", "face": {"name": "bare Pt(111)", "made": "The slab was cut from the bulk crystal, with 4 atomic layers. The lowest 2 are held at the bulk's places. It keeps the lattice constants of r²SCAN+rVV10, and was relaxed again in each layer's own cell."}, "molecule": {"formula": "C₁₁H₂₄S", "smiles": "SCCCCCCCCCCC", "R": "undecyl"}, "equation": "R–SH → RS* + ½ H₂", "notation": "* marks what is on the face, and a negative energy is downhill from the clean face and the gas. A tilt is from the face's normal, and the thickness runs from the clean face's highest atom to each molecule's highest, both other than H, and is averaged over the cell's molecules. The change of work function is that of the vacuum level over the face, against that under the slab.", "layers": [{"molecules_per_nm²": 5.0, "area_per_molecule_Å²": 20.0, "molecules_in_the_cell": 1, "k_points": "10×10", "energy_of_the_equation_per_molecule_eV": {"rev-vdW-DF2": -2.26, "r²SCAN+rVV10": -2.43, "optB88-vdW": -2.55, "BEEF-vdW": -1.53}, "energy_per_area_in_rev-vdW-DF2_eV_per_nm²": -11.3, "change_of_work_function_eV": {"rev-vdW-DF2": -2.39, "r²SCAN+rVV10": -2.37, "optB88-vdW": -2.35, "BEEF-vdW": -2.21}, "work_function_of_the_clean_slab_eV": {"rev-vdW-DF2": 5.98, "r²SCAN+rVV10": 5.84, "optB88-vdW": 5.99, "BEEF-vdW": 5.92}, "tilt_of_each_tail_degrees": [33], "thickness_Å": 14.0, "gauche_bonds_within_the_cell's_tails": 0, "each_molecule's_bonds_to_the_face_Å": ["S–Pt 2.30, S–Pt 2.31, S–Pt 2.92"], "packings_relaxed_with_the_potential": 50, "DFT's_other_packings_above_it_eV_per_molecule": [0.02, 0.04]}, {"molecules_per_nm²": 4.28, "area_per_molecule_Å²": 23.4, "molecules_in_the_cell": 2, "k_points": "4×9", "energy_of_the_equation_per_molecule_eV": {"rev-vdW-DF2": -2.41, "r²SCAN+rVV10": -2.57, "optB88-vdW": -2.68, "BEEF-vdW": -1.79}, "energy_per_area_in_rev-vdW-DF2_eV_per_nm²": -10.3, "change_of_work_function_eV": {"rev-vdW-DF2": -2.28, "r²SCAN+rVV10": -2.26, "optB88-vdW": -2.25, "BEEF-vdW": -2.12}, "work_function_of_the_clean_slab_eV": {"rev-vdW-DF2": 5.99, "r²SCAN+rVV10": 5.84, "optB88-vdW": 6.0, "BEEF-vdW": 5.92}, "tilt_of_each_tail_degrees": [40, 40], "thickness_Å": 12.8, "gauche_bonds_within_the_cell's_tails": 0, "each_molecule's_bonds_to_the_face_Å": ["S–Pt 2.30, S–Pt 2.31", "S–Pt 2.32, S–Pt 2.32, S–Pt 2.88"], "packings_relaxed_with_the_potential": 80, "DFT's_other_packings_above_it_eV_per_molecule": [0.03, 0.2]}, {"molecules_per_nm²": 3.75, "area_per_molecule_Å²": 26.7, "molecules_in_the_cell": 1, "k_points": "9×9", "energy_of_the_equation_per_molecule_eV": {"rev-vdW-DF2": -2.48, "r²SCAN+rVV10": -2.66, "optB88-vdW": -2.74, "BEEF-vdW": -1.84}, "energy_per_area_in_rev-vdW-DF2_eV_per_nm²": -9.3, "change_of_work_function_eV": {"rev-vdW-DF2": -2.07, "r²SCAN+rVV10": -2.05, "optB88-vdW": -2.04, "BEEF-vdW": -1.91}, "work_function_of_the_clean_slab_eV": {"rev-vdW-DF2": 5.97, "r²SCAN+rVV10": 5.83, "optB88-vdW": 5.98, "BEEF-vdW": 5.91}, "tilt_of_each_tail_degrees": [48], "thickness_Å": 11.5, "gauche_bonds_within_the_cell's_tails": 0, "each_molecule's_bonds_to_the_face_Å": ["S–Pt 2.31, S–Pt 2.32, S–Pt 2.91"], "packings_relaxed_with_the_potential": 62, "DFT's_other_packings_above_it_eV_per_molecule": [0.04, 0.04]}], "between_the_densities": {"molecules_per_nm²_with_the_lowest_energy_per_molecule": {"rev-vdW-DF2": 3.75, "r²SCAN+rVV10": 3.75, "optB88-vdW": 3.75, "BEEF-vdW": 3.75}, "one_density_is_within_0.05_eV_of_the_lowest_in_every_method": true, "energy_of_each_added_molecule_eV": {"from 3.75 to 4.28 per nm²": {"rev-vdW-DF2": -1.9, "r²SCAN+rVV10": -1.9, "optB88-vdW": -2.2, "BEEF-vdW": -1.4}, "from 4.28 to 5.00 per nm²": {"rev-vdW-DF2": -1.4, "r²SCAN+rVV10": -1.6, "optB88-vdW": -1.8, "BEEF-vdW": 0.0}}, "note": "An added molecule's energy is a small difference between two layers, which magnifies their errors several times."}, "structure_of_one_layer": {"molecules_per_nm²": 5.0, "cell_Å": [[-4.163, 2.404, 0.0], [0.0, -4.807, 0.0], [0.0, 0.0, 42.0]], "atoms_Å": ["Pt -1.39 -0.80 1.00 held", "Pt 0.00 -1.60 3.27 held", "Pt -2.82 0.04 5.57", "Pt -1.40 -0.61 7.74", "Pt -2.78 1.60 1.00 held", "Pt -1.39 0.80 3.27 held", "Pt -4.13 2.44 5.58", "Pt -2.83 -2.96 7.99", "Pt 0.00 -3.21 1.00 held", "Pt -2.78 -1.60 3.27 held", "Pt -1.39 -2.39 5.54", "Pt -4.13 -0.56 7.98", "S -1.40 -3.31 9.76", "C -1.34 -1.95 11.00", "C -0.11 -2.17 11.87", "C -0.11 -1.36 13.17", "C 1.15 -1.64 14.00", "C 1.19 -0.93 15.35", "C 2.46 -1.26 16.14", "C 2.54 -0.59 17.51", "C 3.81 -0.96 18.27", "C 3.91 -0.34 19.66", "C 5.18 -0.73 20.41", "C 5.27 -0.15 21.81", "H -1.33 -0.97 10.50", "H -2.28 -2.05 11.57", "H -0.04 -3.24 12.14", "H 0.79 -1.94 11.28", "H -1.01 -1.60 13.77", "H -0.17 -0.28 12.94", "H 2.04 -1.36 13.41", "H 1.23 -2.73 14.17", "H 1.12 0.17 15.20", "H 0.30 -1.20 15.95", "H 3.34 -0.97 15.54", "H 2.53 -2.35 16.26", "H 2.48 0.51 17.40", "H 1.66 -0.89 18.11", "H 3.87 -2.06 18.36", "H 4.69 -0.66 17.67", "H 3.03 -0.64 20.26", "H 3.86 0.76 19.58", "H 5.23 -1.84 20.46", "H 6.06 -0.42 19.81", "H 6.20 -0.45 22.32", "H 5.25 0.96 21.79", "H 4.42 -0.48 22.43"]}, "run_times": ["rev-vdW-DF2 relaxation of a molecule in VASP, with the learned potential PET-MAD-S choosing the steps, 2 runs (36 atoms): 299 to 651 s each on 32 vCPUs (AMD EPYC).", "single points of a molecule in VASP, in rev-vdW-DF2, optB88-vdW, BEEF-vdW (36 atoms): 422 s on 32 vCPUs (AMD EPYC).", "single points of a molecule in VASP, in r²SCAN+rVV10 (36 atoms): 440 s on 32 vCPUs (AMD EPYC).", "rev-vdW-DF2 relaxation of a molecule in VASP, with the learned potential PET-MAD-S choosing the steps (2 atoms): 160 s on 8 vCPUs (AMD EPYC).", "single points of a molecule in VASP, in rev-vdW-DF2, optB88-vdW, BEEF-vdW (2 atoms): 206 s on 8 vCPUs (AMD EPYC).", "single points of a molecule in VASP, in r²SCAN+rVV10 (2 atoms): 183 s on 8 vCPUs (AMD EPYC).", "search over packings with the learned potential PET-MAD-S and D3, 2 runs (47 to 51 atoms): 223 to 225 s each on 16 vCPUs (AMD EPYC).", "rev-vdW-DF2 relaxation in VASP, with the learned potential PET-MAD-S choosing the steps, 11 runs (12 to 47 atoms): 761 to 11,335 s each on 16 vCPUs (AMD EPYC, Intel Xeon).", "single points in VASP, in rev-vdW-DF2, optB88-vdW, BEEF-vdW, 5 runs (12 to 47 atoms): 1,531 to 2,770 s each on 16 vCPUs (AMD EPYC).", "single points in VASP, in r²SCAN+rVV10, 6 runs (12 to 98 atoms): 2,770 to 8,693 s each on 32 vCPUs (AMD EPYC, Intel Xeon).", "single points in VASP, in rev-vdW-DF2, with spin (47 atoms): 1,158 s on 16 vCPUs (AMD EPYC).", "search over packings with the learned potential PET-MAD-S and D3 (98 atoms): 497 s on 32 vCPUs (AMD EPYC).", "rev-vdW-DF2 relaxation in VASP, with the learned potential PET-MAD-S choosing the steps, 7 runs (51 to 98 atoms): 993 to 27,483 s each on 32 vCPUs (AMD EPYC).", "single points in VASP, in rev-vdW-DF2, optB88-vdW, BEEF-vdW, 3 runs (51 to 98 atoms): 1,805 to 2,583 s each on 32 vCPUs (AMD EPYC).", "single points in VASP, in rev-vdW-DF2, with spin, 2 runs (51 to 98 atoms): 605 to 1,324 s each on 32 vCPUs (Intel Xeon)."]}